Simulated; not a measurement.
{"formula": "Rb2CdH4", "space_group": "Pnma", "property": "Bader charges", "method": {"name": "r²SCAN, with Bader's analysis of the density", "program": "our DFT code", "known_error": "In our tests on over 100 crystals, our DFT code's and VASP's mean charges of an element differed by 0.01 e in the median, and by about 0.3 e at most, in perchlorates, where our DFT code's match a calculation with all the electrons."}, "notes": ["A Bader charge is not an oxidation state: in a salt it's usually smaller, and in an alloy it also counts how the atoms share the space.", "Our own script averages the atoms' charges, and gives any maximum of the density on a bond between two like atoms of a non-metal or metalloid to those atoms.", "The remaining notes are on the crystal's structure and ground state.", "The gap in r²SCAN is typically 20 to 30% too narrow, by our tests."], "structure": {"cell": {"a": 8.321, "b": 6.248, "c": 11.015}, "sites": [["Rb", "4c", 0.0155, 0.25, 0.1899], ["Rb", "4c", 0.3381, 0.25, 0.9084], ["Cd", "4c", 0.2646, 0.25, 0.5811], ["H", "4c", 0.193, 0.25, 0.4232], ["H", "4c", 0.4828, 0.25, 0.59], ["H", "8d", 0.1835, 0.0106, 0.6538]], "relaxed_in": "r²SCAN", "starting_structure": "a guess, made by putting other elements into another crystal's structure, and relaxing or resizing it with learned potentials"}, "values": {"mean_charges_e": {"Rb": 0.81, "Cd": 0.49, "H": -0.53}, "mean_basin_volumes_Å3": {"Rb": 29.7, "Cd": 24.8, "H": 14.7}}, "ground_state": {"method": "r²SCAN", "program": "our DFT code", "energy_above_hull_meV_per_atom": 0, "magnetic_order": "none"}, "run_times": {"this_property": ["Our DFT code, r²SCAN single point with Bader charges (28 atoms, 72 k-points): 11 s on 16 vCPUs (Intel Xeon)."]}}